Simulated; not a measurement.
{"formula": "Ra2CaC6O6N6", "space_group": "R-3", "property": "Bader charges", "method": {"name": "r²SCAN, with Bader's analysis of the density", "program": "our DFT code", "known_error": "In our tests on over 100 crystals, our DFT code's and VASP's mean charges of an element differed by 0.01 e in the median, and by about 0.3 e at most, in perchlorates, where our DFT code's match a calculation with all the electrons."}, "notes": ["A Bader charge is not an oxidation state: in a salt it's usually smaller, and in an alloy it also counts how the atoms share the space.", "Our own script averages the atoms' charges, and gives any maximum of the density on a bond between two like atoms of a non-metal or metalloid to those atoms.", "The values leave out spin–orbit coupling.", "The remaining notes are on the crystal's structure and ground state.", "Nearly all the compounds of Ra from which the hull is built are copies of like elements' compounds, so a missing competing phase is likelier than usual.", "The gap in r²SCAN is typically 20 to 30% too narrow, by our tests."], "values": {"mean_charges_e": {"Ra": 1.71, "Ca": 1.66, "C": 1.83, "O": -1.34, "N": -1.34}, "mean_basin_volumes_Å3": {"Ra": 28.3, "Ca": 12.0, "C": 4.2, "O": 15.0, "N": 14.2}}, "structure": {"cell": {"a": 7.19, "c": 18.039}, "sites": [["Ra", "6c", 0, 0, 0.2155], ["Ca", "3a", 0, 0, 0], ["C", "18f", 0.0512, 0.2046, 0.586], ["O", "18f", 0.0287, 0.7645, 0.0835], ["N", "18f", 0.0525, 0.2119, 0.413]], "relaxed_in": "r²SCAN", "starting_structure": "a guess, made by putting other elements into another crystal's structure, with its cell estimated from like compounds, by learned potentials and a fit to DFT's volumes"}, "ground_state": {"method": "r²SCAN", "program": "our DFT code", "energy_above_hull_meV_per_atom": 0, "magnetic_order": "none"}, "run_times": {"this_property": ["Our DFT code, r²SCAN single point with Bader charges (21 atoms, 162 k-points): 13 s on 16 vCPUs (Intel Xeon)."]}}